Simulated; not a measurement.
{"reaction": "WOF4 + SiH2 → WO(SiH2F)F3", "what": "Insertion in the gas: SiH2 inserts into the W–F bond.", "about": "One reaction of two uncharged molecules in the gas. The first is a precursor for atomic layer or chemical vapour deposition, a fragment of one or the product of its earlier exchanges, and the other a co-reactant, etchant, by-product or radical that it may meet. Such reactions run where doses overlap, and are only analogues of those on a surface. The reaction was listed by rule, so the same pair may react faster in another way, and its molecules may never have been made. Each is taken as a monomer, though some, such as BH3 and many of Al's, dimerise. Formulas show which atoms are joined, and no multiple bonds.", "method": {"program": "PySCF 2.15.1, in Gaussian basis sets with density fitting. Elements beyond Kr have scalar-relativistic core potentials, and lighter ones no relativity.", "search": "The learned potential OrbMol-v2 searched each molecule's shapes, conformers and spins. It sought the path from random guesses with the bonds half made, and by drawing the free molecules together, and followed each saddle down on both sides. Isomers of one complex are taken to interconvert freely.", "structures": "The lowest few forms of each molecule and the lowest path's saddles were relaxed in ωB97X-D3(BJ), in def2-TZVP with def2-SVP on C and H. So were that path's intermediates, and the reactants' complex and the deepest one where the potential binds them by over 34 kJ/mol, in one whole spin. That functional also gave the harmonic vibrations (by finite differences), the dipoles, the Mayer bond orders and the Hirshfeld charges, whose free atoms are spherical, spin-restricted Hartree–Fock ones.", "energies": "Single points on those structures in def2-TZVPD, with no counterpoise correction. ωB97M-V is the main method, and each molecule has the spin that is lowest in it. Open shells are unrestricted, and so is a singlet saddle, pair's complex or molecule with a partly filled d shell, where ωB97X-D3(BJ) finds that lower. Those states were tested for stability only in that functional, from which the others start. The d⁰ molecules of Cr, Ru and Os were tested too, unless a doubt says otherwise, but are taken as open shells only where all four functionals prefer that by 8 kJ/mol or more, since exact exchange favours it. Other singlet molecules are restricted and untested. r²SCAN has no exact exchange, and usually puts barriers too low. Spin–orbit coupling is left out, but for the levels of free O, OH and halogen atoms, which are from separate first-order PBE0 runs in our DFT code.", "CCSD(T)": "On restricted Hartree–Fock orbitals with a frozen core, in def2-TZVPP, plus MP2's change on going to def2-QZVPP. It isn't extrapolated to a complete basis. Transition metals' outer s and p shells, and the d shells of Ga to Br and In to I, are correlated in these valence bases with no counterpoise correction, which overbinds their saddles and complexes (by up to 26 kJ/mol, or 39%, in a few tests in MP2).", "thermal_terms": "Ideal gases at 1 bar, of rigid rotors with unscaled harmonic vibrations, each in one conformer. The entropy of modes under about 100 cm⁻¹ is damped by Grimme's formula. All the methods share these terms.", "rates": "Transition-state theory from the free reactants over each saddle, with Eckart's tunnelling. That is in series with their meeting, as hard spheres 5 Å across, and with the products' parting, by detailed balance with such a meeting (or for a single product, with its falling apart at kT/h). They're forward rates, in the limit of high pressure, with any complex in a steady state. An error of 10 kJ/mol changes one eightfold at 300 °C. The shared entropies' error can be tenfold too, and isn't in the spread."}, "known_errors": ["Against measurements on small molecules, ωB97M-V missed three of our five marks. Its reaction enthalpies are off by 7 kJ/mol on average (8%) in 27 cases with no transition metal, which passed, and by 20 (24%) in 14 with one, which missed. Its 16 rates of abstraction are off threefold on average, which passed. Its 12 other rates are off twentyfold, and their changes between like cases by 106%, which missed. The worst are its only two of transition metals: Ti(NMe2)4 with NH3 is ten million times too slow, for no known reason, and Fe(CO)4 with H2, which changes spin, 20,000 times too fast. Its 20 activation energies are off by 7 kJ/mol (42%), which missed. In that order CCSD(T), which lacks that Ti case, is off by 6%, 16%, elevenfold, eightfold and 21%. Four more cases have no calculated rate. Nearly all the rates are of silanes and germanes, and none is of Mo, W, Ru, Rh or Ir, nor of an exchange between centres, a silylation, an addition to an oxo or a transfer of O.", "In 47 random cases with a rate, most of them small, a separate search from other random starts gave one over ten times higher in 1 (2%), by 300,000 times, and over ten times lower in 2.", "DFT refines only the potential's lowest saddle for a stage, unless that fails. "], "molecules": {"WOF4": {"spin": "singlet", "reacting_bonds": ["W–F 1.85 Å, order 1.02"], "charges_e": ["W +1.01"], "dipole_D": 0.39, "symmetry_number": 4}, "SiH2": {"spin": "singlet", "dipole_D": 0.27, "symmetry_number": 2}, "WO(SiH2F)F3": {"spin": "singlet", "reacting_bonds": ["W–Si 2.57 Å, order 0.91", "Si–F 1.60 Å, order 1.09"], "charges_e": ["W +0.81", "Si +0.32"], "dipole_D": 1.09, "symmetry_number": 1}}, "the_parted_bond_in_the_product": "W–F 3.49 Å, order 0.02", "reaction_enthalpy_at_298_K_kJ_mol": {"ωB97M-V": -216.0, "PW6B95-D3(BJ)": -226.2, "PBE0-D3(BJ)": -232.1, "r²SCAN-D4": -228.5, "CCSD(T)": -217.9, "range": "16.1 kJ/mol, 7% of their mean size", "signs": "agree"}, "of_which_zero_point_kJ_mol": 16.1, "reaction_entropy_at_298_K_J_mol_K": -133.7, "ωB97M-V_reaction_free_energy_at_1_bar_kJ_mol": {"100 °C": -165.6, "200 °C": -151.5, "300 °C": -137.5, "400 °C": -123.5}, "paths": [{"whole_spin": "singlet", "tries": 64, "path": "The lowest found. A lower one may exist.", "stages": [{"no_barrier": "On the potential the free reactants can fall together into the product with no barrier. ωB97X-D3(BJ) single points at 20 places on that approach, from +0 to -270 kJ/mol over those molecules in their lowest spins, show none over 4 kJ/mol, though one between two of them wouldn't show, and that functional and basis tend to bind more than ωB97M-V does."}], "lowest_complexes_found": [{"what": "the reactants' complex", "enthalpy_over_the_free_reactants_at_298_K_kJ_mol": {"ωB97M-V": -21.8, "PW6B95-D3(BJ)": -39.7, "PBE0-D3(BJ)": -41.5, "r²SCAN-D4": -49.8, "range": "28.0 kJ/mol, 73% of their mean size", "signs": "agree"}, "entropy_at_298_K_J_mol_K": -120.3, "parting": ["W–F 1.84 Å, order 1.04"], "forming": ["W–Si 3.68 Å, order 0.12", "Si–F 4.16 Å, order 0.00"], "other_bonds_between_the_two": ["O–Si 2.05 Å, order 0.36"], "charge_on_the_first_reactants_atoms_e": 0.18}]}], "rates": {"no_saddle": "The methods enter only by the reaction's free energy, so their agreement says nothing of the rate's error.", "°C": [100, 200, 300, 400], "log10_rate_constant_cm3_per_molecule_and_s": {"hard spheres": [-9.4, -9.3, -9.3, -9.2]}, "ωB97M-V_log10_chance_per_collision": [0.0, 0.0, 0.0, 0.0], "ωB97M-V_limited_at_300_°C_by": "the reactants' meeting, so this is only a ceiling, and the need to line up can make the real rate far lower"}, "doubts": ["A single product has to lose its energy in collisions, so at a reactor's low pressure the rate can be far lower, or the product may fall apart in another way."], "run_times": ["search over shapes, conformers and spins, with the learned potential OrbMol-v2, 3 runs (3 to 9 atoms): 13 to 26 s each on 4 vCPUs (AMD EPYC, Intel Xeon).", "ωB97X-D3(BJ) relaxations and vibrations, and single points in four functionals, in PySCF, 2 runs (6 to 9 atoms): 185 to 539 s each on 8 vCPUs (AMD EPYC).", "ωB97X-D3(BJ) relaxations and vibrations, and single points in four functionals, in PySCF (3 atoms): 13 s on 4 vCPUs (AMD EPYC).", "search for a reaction's path, with the learned potential OrbMol-v2 (9 atoms): 151 s on 16 vCPUs (AMD EPYC).", "ωB97X-D3(BJ) single points along a path, in PySCF (9 atoms): 226 s on 8 vCPUs (AMD EPYC).", "ωB97X-D3(BJ) relaxation of a complex, its vibrations, and single points in four functionals, in PySCF (9 atoms): 753 s on 8 vCPUs (AMD EPYC).", "CCSD(T) in a triple-zeta basis, and MP2 in that and a quadruple-zeta one, in PySCF (6 atoms): 486 s on 8 vCPUs (AMD EPYC).", "CCSD(T) in a triple-zeta basis, and MP2 in that and a quadruple-zeta one, in PySCF (3 atoms): 7 s on 4 vCPUs (AMD EPYC).", "CCSD(T) in a triple-zeta basis, and MP2 in that and a quadruple-zeta one, in PySCF (9 atoms): 1,321 s on 16 vCPUs (Intel Xeon)."]}